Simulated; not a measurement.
{"series": "Local modes of Zn_Si–F_i in silicon, by charge", "what_changes": "the charge", "about": "These values are gathered from the members' own records, and the series may have further members that aren't given here. A pair of members is compared in the methods that have both. The methods disagree on it if two put it in opposite orders, each by more than any stated margin, and it's otherwise too close to tell if one is within that margin. Signs are counted likewise. A percentage is null where the mean size is within the margin. Agreement between methods doesn't show that they're right.", "quantities": [{"quantity": "the harmonic wavenumber of the highest local vibrational mode of the defect's light atoms and their neighbours, in cm⁻¹", "methods_and_checks": ["Plane-wave PAW DFT in VASP, by finite displacements, in cells of 64 to 224 sites. Each method relaxes the defect itself, on one fixed lattice. A mode counts as local only outside the host's phonon bands, so a defect with none may still vibrate faster than one whose mode lies in a gap between them. Another method's value is for the mode that is highest in r²SCAN, though it may not be that method's own highest. It's r²SCAN's value times their ratio, which may be from a smaller cell or fewer k-points. A small v is a vacancy. For modes of heavier atoms, r²SCAN passed a check against 45 measured lines in semiconductors, with none in an oxide. It found no mode for one. Its harmonic values of the rest were 2.0% off on average and 9% at worst, and its changes between defects in one host were 8% off, with the right sign in 269 of the 270 that were over 3%. HSE06 was about 2% off, and PBEsol and RPBE 3 to 4% too low."], "members": [{"member": "-1", "note": "In r²SCAN it lies 56% above the host's phonon bands. The light atom with the largest share is F (65%), which is nearest to Si at 1.63 Å and Zn at 2.06 Å.", "r²SCAN": 808.0, "HSE06": 817.0, "PBEsol": 741.0, "RPBE": 747.0}, {"member": "0", "note": "In r²SCAN it lies 47% above the host's phonon bands. The light atom with the largest share is F (64%), which is nearest to Si at 1.64 Å and Zn at 2.06 Å.", "r²SCAN": 763.0, "HSE06": 772.0, "PBEsol": 716.0, "RPBE": 718.0}, {"member": "+1", "note": "In r²SCAN it lies 46% above the host's phonon bands. The light atom with the largest share is F (64%), which is nearest to Si at 1.64 Å and Zn at 2.07 Å. A small gap between its levels may soften it.", "r²SCAN": 759.0, "HSE06": 770.0, "PBEsol": 715.0, "RPBE": 727.0}], "agreement": {"margin": 10.0, "all methods": {"on_each_member's_sign": {"agree": 3, "disagree": 0}, "on_each_pair's_order": {"agree": 2, "disagree": 0, "too_close_to_tell": 1}}, "HSE06 against r²SCAN": {"on_each_member's_sign": {"agree": 3, "disagree": 0}, "on_each_pair's_order": {"agree": 2, "disagree": 0, "too_close_to_tell": 1}, "mean_difference": 9.67, "mean_absolute_difference_as_percent_of_the_mean_size": 1.2, "mean_absolute_difference_in_changes_between_members_as_percent_of_their_mean_size": 4.1}, "PBEsol against r²SCAN": {"on_each_member's_sign": {"agree": 3, "disagree": 0}, "on_each_pair's_order": {"agree": 2, "disagree": 0, "too_close_to_tell": 1}, "mean_difference": -52.7, "mean_absolute_difference_as_percent_of_the_mean_size": 6.8, "mean_absolute_difference_in_changes_between_members_as_percent_of_their_mean_size": 46.9}, "RPBE against r²SCAN": {"on_each_member's_sign": {"agree": 3, "disagree": 0}, "on_each_pair's_order": {"agree": 2, "disagree": 0, "too_close_to_tell": 1}, "mean_difference": -46.0, "mean_absolute_difference_as_percent_of_the_mean_size": 5.9, "mean_absolute_difference_in_changes_between_members_as_percent_of_their_mean_size": 59.2}}}]}